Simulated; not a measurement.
{"formula": "Ba2CmIrO6", "space_group": "Fm-3m", "property": "magnetic ground state among collinear orders", "method": {"name": "r²SCAN", "program": "The DFT code, and the DFT code for spin–orbit coupling, in r²SCAN's locally collinear form", "known_error": "On compounds of Ce, Yb and the actinides in our tests, it told rightly whether a magnet has a net moment or is an antiferromagnet in 29 of 41, and gave moments to 30 of 43 that have no magnetic order."}, "notes": ["The moments are spins alone, and a site's is that within a sphere whose radius is about 0.4 of its atom's shortest bond. That holds only a third to three quarters of a 4d or 5d ion's spin.", "The values with spin–orbit coupling rest on a further run, with no atom moved and the spins started along c. All the others leave it out.", "The polarisation is averaged over about 0.1 eV.", "Nearly all the compounds of Cm from which the hull is built are copies of like elements' compounds, so a missing competing phase is likelier than usual.", "Without a U, r²SCAN can turn an insulating oxide or halide with moments into a metal.", "The magnetic orders were compared without spin–orbit coupling, which is strong on Ir, and can change which is lowest.", "r²SCAN can give a metal moments that are too large, or that the real one lacks, and can choose the wrong order."], "caution": "Some of these results are doubtful; see the notes after them.", "structure": {"cell": {"a": 8.455}, "sites": [["Ba", "8c", 0.25, 0.25, 0.25], ["Cm", "4a", 0, 0, 0], ["Ir", "4b", 0.5, 0.5, 0.5], ["O", "24e", 0.2673, 0, 0]], "relaxed_in": "r²SCAN", "starting_structure": "a guess, made by putting other elements into another crystal's structure, with its cell estimated from like compounds, by learned potentials and a fit to DFT's volumes"}, "values": {"magnetic_order": "ferrimagnetic", "kind_of_order_is_decided_in_this_method": true, "net_moment_μB_per_formula_unit": 5.0, "magnetisation_T": 0.39, "site_moments_μB": {"Cm": 6.14, "Ir": -0.78, "O": -0.1}, "spin_polarisation_at_fermi_level_percent": 100, "whole_band_gap_of_the_insulating_spin_eV": 3.55, "with_spin_orbit": {"sizes_of_spin_moments_μB": {"Cm": 5.93, "Ir": 0.69}, "net_spin_moment_μB_per_formula_unit": 4.99}, "without_it_on_the_same_k_points": {"sizes_of_spin_moments_μB": {"Cm": 6.15, "Ir": 0.79}, "net_spin_moment_μB_per_formula_unit": 5.0}, "list_of_orders": [{"order": "the ground state's order (spins opposed in all of the Cm–Ir pairs at 4.23 Å and all at 7.32 Å)", "energy_meV_per_magnetic_atom": 0}, {"order": "spins opposed in half of the Cm–Ir pairs at 4.23 Å and none at 7.32 Å (0.2 to 0.8 μB on Ir)", "energy_meV_per_magnetic_atom": 86}, {"order": "spins opposed in 2/3 of the Cm–Ir pairs at 4.23 Å and none at 7.32 Å", "energy_meV_per_magnetic_atom": 87}, {"order": "spins opposed in half of the Cm–Ir pairs at 4.23 Å and half at 7.32 Å", "energy_meV_per_magnetic_atom": 101}]}, "ground_state": {"method": "r²SCAN", "program": "The DFT code, and the DFT code for spin–orbit coupling, in r²SCAN's locally collinear form", "energy_above_hull_meV_per_atom": 0}, "notes_on_the_results": {"notes": ["By their coarse meshes of k-points, the list's energies can be several meV off.", "Spins are opposed in all of the Cm–Ir pairs at 4.23 Å and in none of the Cm–Cm pairs at 5.98 Å. The pairs that O bridges at over 140° are Cm–O–Ir at 4.23 Å (180°), all opposed.", "This is the lowest state found from six collinear starts. The list's distances and energies, per Cm or Ir atom, are from rougher runs with fewer k-points, on the structure relaxed from parallel spins. Some spins of a parallel start turned over by themselves, so there is no relaxed parallel state to compare with. The list leaves out further states, from +127 up.", "It is a half-metal, with its gap in the minority spin.", "With spin–orbit coupling, Ir's spin density can point many ways within each atom, and r²SCAN has no unique form for that. The run with it takes the locally collinear form, which follows the spin's direction at each point. The gap and Ir's spin can depend strongly on that choice, and on the code. The projected form, which is the DFT code's default and takes only the spin along one axis, tends to give narrower gaps, and the multicollinear form wider ones. None is known to be the most accurate.", "The integral of the spin density's size, whatever its direction, is 8.16 μB per formula unit with the coupling and 8.60 without it."]}}